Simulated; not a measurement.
{"series": "Single impacts of Cl at 5 eV on amorphous SiO₂ with 1.4 free OH per nm², along the normal", "what_changes": "the aim", "about": "These values are gathered from the members' own records, and the series may have further members that aren't given here. A pair of members is compared in the methods that have both. The methods disagree on it if two put it in opposite orders, each by more than any stated margin, and it's otherwise too close to tell if one is within that margin. Signs are counted likewise. A percentage is null where the mean size is within the margin. Agreement between methods doesn't show that they're right.", "quantities": [{"quantity": "the share of its energy that the projectile takes away, in %", "methods_and_checks": ["Each value is from one trajectory of a neutral atom into a slab at rest, by Born–Oppenheimer dynamics in VASP in the functional that is named. It hasn't been checked against measurements. The periodic cells are small, which can change what leaves and the damage. Such cells were tested against much larger ones with Ar, on a learned potential. Where either cell lost an atom off its top, both lost as many in about 70%. The counts of broken bonds differed by 28% of their mean. Bonds are judged by distance."], "members": [{"member": "a point 0.1 Å from the highest Si atom", "note": "In r²SCAN: The Cl is reflected, and keeps 0.13 eV (2.7% of its energy). Nothing else leaves within 477 fs. No bond is left broken or new. Its own record lists a doubt.", "r²SCAN": 2.7}, {"member": "point 1 of an evenly scattered sequence", "note": "In r²SCAN: The Cl stays, and once relaxed lies 0.4 Å above the host's top, bonded to 1 Si (2.03 Å). Nothing leaves within 247 fs. Once relaxed, atoms of the slab that have moved by over 1 Å: 1 O and 1 H (the deepest began 0.6 Å beneath the host's top). The furthest move is 1.17 Å. Bonds between its remaining atoms that are broken: 1 Si–O. New ones: none. Its own record lists a doubt.", "r²SCAN": 0.0}]}, {"quantity": "the projectile's greatest depth beneath the host's highest atom, in Å", "methods_and_checks": ["Each value is from one trajectory of a neutral atom into a slab at rest, by Born–Oppenheimer dynamics in VASP in the functional that is named. It hasn't been checked against measurements."], "members": [{"member": "a point 0.1 Å from the highest Si atom", "note": "Its own record lists a doubt.", "r²SCAN": -0.78}, {"member": "point 1 of an evenly scattered sequence", "note": "Its own record lists a doubt.", "r²SCAN": 0.01}]}, {"quantity": "the greatest kinetic energy of any of the slab's atoms, in eV", "methods_and_checks": ["Each value is from one trajectory of a neutral atom into a slab at rest, by Born–Oppenheimer dynamics in VASP in the functional that is named. It hasn't been checked against measurements."], "members": [{"member": "a point 0.1 Å from the highest Si atom", "note": "Its own record lists a doubt.", "r²SCAN": 1.57}, {"member": "point 1 of an evenly scattered sequence", "note": "Its own record lists a doubt.", "r²SCAN": 2.31}]}, {"quantity": "the potential energy at the step with the greatest force on the projectile, in eV", "methods_and_checks": ["Single points in VASP on structures from one r²SCAN trajectory for each member, counted from the slab at rest and the projectile far away. All the methods share those structures, and what an impact leaves is partly chance, so their agreement doesn't make a jump between members a trend. No such energy has been checked against a measurement."], "members": [{"member": "a point 0.1 Å from the highest Si atom", "note": "Its own record lists a doubt.", "r²SCAN": 2.5, "r²SCAN+rVV10": 2.39, "PBEsol": 2.06, "RPBE": 2.88}, {"member": "point 1 of an evenly scattered sequence", "note": "Its own record lists a doubt.", "r²SCAN": 1.66, "r²SCAN+rVV10": 1.56, "PBEsol": 1.31, "RPBE": 2.04}], "agreement": {"margin": 0.2, "all methods": {"on_each_member's_sign": {"agree": 2, "disagree": 0}, "on_each_pair's_order": {"agree": 1, "disagree": 0}}, "r²SCAN+rVV10 against r²SCAN": {"on_each_member's_sign": {"agree": 2, "disagree": 0}, "on_each_pair's_order": {"agree": 1, "disagree": 0}, "mean_difference": -0.105, "mean_absolute_difference_as_percent_of_the_mean_size": 5.0, "mean_absolute_difference_in_changes_between_members_as_percent_of_their_mean_size": 1.2}, "PBEsol against r²SCAN": {"on_each_member's_sign": {"agree": 2, "disagree": 0}, "on_each_pair's_order": {"agree": 1, "disagree": 0}, "mean_difference": -0.395, "mean_absolute_difference_as_percent_of_the_mean_size": 19.0, "mean_absolute_difference_in_changes_between_members_as_percent_of_their_mean_size": 10.7}, "RPBE against r²SCAN": {"on_each_member's_sign": {"agree": 2, "disagree": 0}, "on_each_pair's_order": {"agree": 1, "disagree": 0}, "mean_difference": 0.38, "mean_absolute_difference_as_percent_of_the_mean_size": 18.3, "mean_absolute_difference_in_changes_between_members_as_percent_of_their_mean_size": 0.0}}}]}